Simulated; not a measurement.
{"material": "I-42d AgGaTe₂(110) on C2/m SrBi₂O₄(100)", "family": "junctions of semiconductors and insulators", "design": {"substrate": "SrBi2O4", "film": "AgGaTe2", "fit": 1}, "method": "One abrupt interface between two stoichiometric slabs in vacuum, at 0 K, with the film strained to the substrate. Indices are on the axes of each space group's standard setting. Each crystal was relaxed beforehand in r²SCAN+rVV10 in VASP. The learned potential PET-MAD ranked its faces and endings, and with D3 chose the arrangement, and but for magnetic metals and some other magnets set the film's thinning and inner displacements and each slab's far face, which DFT holds as they are. r²SCAN+rVV10 in our DFT code (PAW, 480 eV, dipole correction) relaxed up to 6 Å on each side of the interface, and the same atoms of each slab alone, for up to three pairs of endings. The values are those of the pair with the highest work of separation less the cost of its two cuts, which is the potential's less what the bare slabs gain in DFT. Band edges are those of the unstrained bulk crystals in HSE06, plus any spin–orbit shift from r²SCAN in VASP, lined up by the atoms' potentials in each slab's middle, and followed to the interface along any field there.", "check_against_measurements": {"summary": "The valence offsets were compared with published measurements on 103 pairs, whatever face was measured, and the conduction offsets on 40, many of them derived from measured gaps. They were 0.91 and 0.93 eV off (root mean square). Half of the valence offsets were within 0.38 eV, but 19 missed by over 1 eV, and the worst by 3.9 eV. Sorted afterwards, those with a face that is said to be made neutral by a partly filled plane, or with a warning of a field, did no better than predicting no change, and those with a gap of over 6 eV were about 1.2 eV off. The work and the dipole are unchecked. About a fifth of the library was added after this comparison: most of its magnets, ordered alloys and semimetals, every crystal of over 24 atoms, and those with Pr, Nd or a noble gas.", "properties": {"valence offset": {"bar": "missed, with a mean error in a change of 0.92 eV, against a bar of 0.35 and 1.76 for predicting no change", "least_change_taken_as_resolved": "0.95 eV"}, "conduction offset": {"bar": "missed, with a mean error in a change of 0.70 eV, against a bar of 0.35 and 1.42 for predicting no change", "least_change_taken_as_resolved": "0.95 eV"}}}, "known_limit": "Our DFT code often warns that a k-mesh, which is shifted off Γ, lacks the crystal's symmetry. For 107 bulk crystals with that warning, the HSE06 gaps were within 0.1 eV of VASP's. Its effect on the slabs is untested.", "warnings": ["Nothing tests how far the two crystals would react in time, or whether this interface could be grown. Other faces, endings or oxygen contents can give very different values."], "substrate": {"formula": "SrBi2O4", "space_group": "C2/m", "lattice_lengths_A": [19.207, 4.337, 6.036], "face": "(100)", "cells_in_the_ending": 1, "outer_planes_before_relaxing": "BiO₂, Bi at 0.4 Å, O at 1.9 Å, O at 2.5 Å", "on_the_relaxed_bare_face": "each element's outermost atom lies at a depth of 0.0 Å for Bi, 0.3 Å for O and 3.1 Å for Sr", "hse06_gap_eV": 3.53, "r2scan_rvv10_gap_without_spin_orbit_coupling_eV": 2.99, "spin_orbit_coupling_included": true, "bare_ionisation_energy_eV": 5.39, "bare_electron_affinity_eV": 1.86}, "film": {"formula": "AgGaTe2", "space_group": "I-42d", "lattice_lengths_A": [6.32, 6.32, 12.068], "face": "(110)", "cells_in_the_ending": 1, "outer_planes_before_relaxing": "AgGaTe₂, AgGaTe₂ at 2.3 Å", "on_the_relaxed_bare_face": "each element's outermost atom lies at a depth of 0.0 Å for Te, 1.2 Å for Ga and 1.3 Å for Ag", "note": "The lattice lengths are the unstrained crystal's, and the bare levels the strained film's.", "hse06_gap_eV": 1.06, "r2scan_rvv10_gap_without_spin_orbit_coupling_eV": 0.77, "spin_orbit_coupling_included": true, "bare_ionisation_energy_eV": 5.17, "bare_electron_affinity_eV": 4.11}, "fit": "1 cell of AgGaTe₂(110) on 2 of SrBi₂O₄(100), with [1-1-1] along [011], in 52.4 Å² and 96 atoms; the film is strained by +0.0% and −2.9% in the plane and +1.1% along its normal", "values": {"valence_offset_eV": 2.22, "conduction_offset_eV": -0.26, "work_of_separation_J_per_m2": 0.25, "shortest_distance_across_A": 1.93, "interface_dipole_eV": 2.0, "alignment": "straddling (type I), with the lower conduction edge in AgGaTe₂ and the higher valence edge in AgGaTe₂"}, "standard_errors": {}, "definitions": {"valence_offset_eV": "The film's valence edge less the substrate's.", "conduction_offset_eV": "The film's conduction edge less the substrate's.", "work_of_separation_J_per_m2": "The energy to part the interface into two relaxed slabs, with the film still strained.", "shortest_distance_across_A": "The shortest distance between an atom of the substrate and one of the film.", "interface_dipole_eV": "How far joining raises the film's levels against the substrate's, from where a common vacuum level puts them."}, "search": ["the learned potential PET-MAD, with D3's dispersion, relaxed 32 placings, and has a work of separation of 0.27 J/m² for this one", "SrBi₂O₄ ends, before relaxing and in one cell of its face, in BiO₂, Bi at 0.4 Å, O at 1.9 Å, O at 2.5 Å", "AgGaTe₂ ends, before relaxing and in one cell of its face, in AgGaTe₂, AgGaTe₂ at 2.3 Å"], "other_endings": [], "bonding": "shortest distance across 1.93 Å (Ga–O, the film's atom first); contacts within 1.17 times their covalent radii and 0.7 Å of both atoms' shortest: Ga–O 1.9 per nm² at 1.93 Å", "structure": {"cell_A": [[4.337, 6.036, 0.0], [-4.337, 6.036, 0.0], [0.0, 0.0, 53.76]], "symbols": "Bi O O Bi O O Sr Sr O O Bi O O Bi Bi O O Bi O O Sr Sr O O Bi O O Bi Bi O O Bi O O Sr Sr O O Bi O O Bi Bi O O Bi O O Sr Sr O O Bi O O Bi Te Ag Ga Te Te Ag Ga Te Te Ag Ga Te Te Ag Ga Te Te Ag Ga Te Te Ag Ga Te Te Ag Ga Te Te Ag Ga Te Te Ag Ga Te Te Ag Ga Te", "substrate_atoms": 56, "positions_from_the_learned_potential_A": [[2.17, 3.1, 6.86], [0.0, 3.73, 7.15], [2.17, 5.21, 7.2], [-0.0, 5.89, 7.28], [-2.17, 8.42, 8.75], [0.0, 11.88, 9.3], [0.0, 3.43, 9.91], [-2.17, 6.59, 10.44], [2.17, 4.19, 11.06], [0.0, 1.6, 11.6], [2.17, 4.11, 13.08], [0.0, 4.8, 13.23], [-2.17, 6.28, 13.23], [-0.0, 6.93, 13.52], [0.0, 3.79, 16.41], [2.17, 4.43, 16.69], [0.0, 5.92, 16.7], [-2.17, 6.6, 16.85], [-0.0, 9.12, 18.32], [-2.17, 6.48, 18.85], [2.17, 4.1, 19.48], [0.01, 1.22, 19.98], [-0.1, 4.84, 20.79], [-2.18, 8.28, 21.06], [-0.04, 11.0, 22.83], [2.16, 5.58, 22.81], [0.07, 1.05, 22.69], [-2.17, 7.9, 23.06], [-2.17, 3.1, 6.86], [0.0, 9.77, 7.15], [-2.17, 5.21, 7.2], [-0.0, 11.93, 7.28], [2.17, 8.42, 8.75], [0.0, 5.84, 9.3], [0.0, 9.46, 9.91], [2.17, 6.59, 10.44], [-2.17, 4.19, 11.06], [0.0, 7.63, 11.6], [-2.17, 4.11, 13.08], [0.0, 10.83, 13.23], [2.17, 6.28, 13.23], [-0.0, 0.89, 13.52], [0.0, 9.82, 16.41], [-2.17, 4.43, 16.69], [0.0, 11.95, 16.7], [2.17, 6.6, 16.85], [-0.0, 3.08, 18.32], [2.17, 6.47, 18.86], [-2.17, 4.08, 19.46], [-0.01, 7.24, 19.97], [0.11, 10.9, 20.82], [2.16, 8.28, 21.07], [0.04, 4.96, 22.8], [-2.17, 5.72, 23.91], [-0.08, 7.07, 22.61], [2.15, 7.76, 23.01], [2.12, 4.55, 46.9], [-0.11, 9.49, 45.62], [0.19, 3.49, 45.7], [-2.03, 4.7, 46.26], [-0.01, 1.44, 44.12], [2.18, 5.54, 44.32], [-2.15, 6.05, 44.03], [0.07, 7.42, 43.88], [-2.16, 4.51, 41.88], [0.07, 2.92, 41.81], [0.08, 9.0, 41.8], [2.31, 4.5, 41.71], [0.14, 7.52, 39.63], [-2.1, 5.95, 39.53], [2.25, 5.98, 39.54], [0.01, 1.49, 39.45], [2.17, 4.51, 37.36], [0.07, 8.96, 37.29], [0.08, 2.96, 37.28], [-2.03, 4.5, 37.19], [0.14, 1.48, 35.11], [2.24, 5.95, 35.01], [-2.09, 5.98, 35.02], [0.01, 7.53, 34.93], [-2.16, 4.51, 32.84], [0.07, 2.92, 32.77], [0.08, 9.0, 32.76], [2.31, 4.5, 32.67], [0.1, 7.45, 30.64], [-2.18, 5.89, 30.39], [2.25, 5.97, 30.5], [-0.02, 1.53, 30.4], [2.3, 4.41, 28.42], [0.27, 8.83, 28.32], [0.08, 3.02, 28.22], [-2.0, 4.6, 27.94], [0.11, 1.61, 26.02], [2.05, 6.45, 26.69], [-2.03, 6.15, 25.76], [-0.06, 7.84, 25.82]], "relaxed_positions_A": [[2.17, 3.1, 6.86], [0.0, 3.73, 7.15], [2.17, 5.21, 7.2], [-0.0, 5.89, 7.28], [-2.17, 8.42, 8.75], [0.0, 11.88, 9.3], [0.0, 3.43, 9.91], [-2.17, 6.59, 10.44], [2.17, 4.19, 11.06], [0.0, 1.6, 11.6], [2.17, 4.11, 13.08], [0.0, 4.8, 13.23], [-2.17, 6.28, 13.23], [0.0, 6.93, 13.52], [0.0, 3.79, 16.41], [2.17, 4.43, 16.69], [0.0, 5.92, 16.7], [-2.17, 6.6, 16.85], [0.0, 9.12, 18.32], [-2.17, 6.49, 18.85], [2.17, 4.11, 19.5], [0.01, 1.22, 20.01], [-0.1, 4.84, 20.78], [-2.18, 8.28, 21.07], [-0.03, 11.01, 22.82], [2.17, 5.59, 22.77], [0.07, 1.05, 22.67], [-2.16, 7.9, 23.07], [-2.17, 3.1, 6.86], [0.0, 9.77, 7.15], [-2.17, 5.21, 7.2], [-0.0, 11.93, 7.28], [2.17, 8.42, 8.75], [0.0, 5.84, 9.3], [0.0, 9.46, 9.91], [2.17, 6.59, 10.44], [-2.17, 4.19, 11.06], [0.0, 7.63, 11.6], [-2.17, 4.11, 13.08], [0.0, 10.83, 13.23], [2.17, 6.28, 13.23], [0.0, 0.89, 13.52], [0.0, 9.82, 16.41], [-2.17, 4.43, 16.69], [0.0, 11.95, 16.7], [2.17, 6.6, 16.85], [0.0, 3.08, 18.32], [2.17, 6.49, 18.85], [-2.17, 4.09, 19.46], [-0.01, 7.25, 19.99], [0.11, 10.9, 20.8], [2.16, 8.29, 21.08], [0.04, 4.97, 22.8], [-2.17, 5.72, 23.88], [-0.08, 7.07, 22.59], [2.16, 7.75, 23.03], [2.14, 4.53, 46.9], [-0.09, 9.47, 45.62], [0.21, 3.48, 45.7], [-2.01, 4.69, 46.25], [0.01, 1.42, 44.12], [2.21, 5.53, 44.32], [-2.13, 6.04, 44.03], [0.09, 7.41, 43.88], [-2.14, 4.5, 41.88], [0.09, 2.91, 41.8], [0.1, 8.98, 41.79], [2.33, 4.48, 41.71], [0.16, 7.5, 39.62], [-2.08, 5.93, 39.53], [2.27, 5.96, 39.54], [0.03, 1.48, 39.45], [2.2, 4.5, 37.36], [0.09, 8.94, 37.28], [0.1, 2.95, 37.27], [-2.01, 4.48, 37.19], [0.16, 1.47, 35.1], [2.26, 5.93, 35.01], [-2.07, 5.96, 35.02], [0.03, 7.51, 34.93], [-2.14, 4.5, 32.84], [0.09, 2.91, 32.76], [0.1, 8.98, 32.75], [2.33, 4.48, 32.67], [0.11, 7.42, 30.65], [-2.18, 5.85, 30.39], [2.26, 5.96, 30.51], [-0.01, 1.52, 30.38], [2.29, 4.4, 28.42], [0.27, 8.8, 28.34], [0.08, 3.01, 28.22], [-2.01, 4.57, 27.93], [0.11, 1.62, 26.02], [2.07, 6.42, 26.68], [-2.03, 6.15, 25.76], [-0.05, 7.82, 25.83]], "largest_force_eV_per_A": 0.059}, "run_times": ["structure search with the learned potential PET-MAD and D3 (96 atoms): 142 s on 16 vCPUs (AMD EPYC).", "r²SCAN+rVV10 potentials and edges of a bulk crystal in our DFT code, 2 runs (8 to 14 atoms): 8 to 9 s each on 16 vCPUs (AMD EPYC).", "HSE06 band edges of a bulk crystal in our DFT code, 2 runs (8 to 14 atoms): 13 s each on 16 vCPUs (AMD EPYC).", "r²SCAN+rVV10 relaxation of a slab in our DFT code, 3 runs (40 to 96 atoms): 39 to 292 s each on 16 vCPUs (Intel Xeon).", "r²SCAN+rVV10 single point of a slab in our DFT code, 3 runs (40 to 96 atoms): 60 to 245 s each on 16 vCPUs (Intel Xeon)."]}